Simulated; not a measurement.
{"property": "local vibrational modes of a defect", "host": "4H-SiC", "formula": "SiC", "defect": "vanadium (V, which isn't a vacancy) on a site of Si paired with an interstitial C", "symbol": "V_Si–C_i", "charge": "+1", "space_group_of_the_host": "P6_3mc", "series": ["Local modes of an interstitial C paired with another defect, in 4H-SiC", "Local modes of V_Si–C_i in 4H-SiC, by charge", "Local modes of V_Si–C_i(+1) across hosts"], "method": "Every value is calculated by DFT, and not measured, in the plane-wave PAW program VASP 6.6.1, and is in the meta-GGA r²SCAN unless it's under another method's name. The cell has 96 sites, on the lattice of r²SCAN in our DFT code, with one mean-value k-point, a cutoff of 500 eV and the PAW files C_GW_new, Si and V_sv_GW. Its charge has a uniform background, and its forces no correction for that. Each run began with a rough one in PBEsol, from neutral atoms, whose mismatch in charge can set off a BRMIX warning there. The form and spin that it starts from were the lowest at this charge in HSE06, in a search of many sites, shapes and spins in our DFT code, on an earlier build, in which this charge is stable for some Fermi levels. That leaves out states whose carrier spreads into the host's bands. Such a search misses a lower form in about 4% of cases. r²SCAN relaxed that start, and moved the light atom (C#1) by ±0.02 Å along three axes. The other force constants began as the perfect supercell's in r²SCAN, with guessed springs for new bonds. Those that a local mode needs were then calculated, by further moves along it, until at least 95% of it lay along calculated moves. That analysis is by our own code. To compare methods, the screened hybrid HSE06 and the GGAs PBEsol and RPBE were each set to relax the defect in that cell, and to move it there along the highest of those modes, up to three (only the highest of a degenerate set), allowing for a small change in their shape. All keep that one lattice. Each method's own would change its values. There is no dispersion term, spin–orbit coupling, temperature or zero-point expansion of the lattice.", "lab_check": "For modes of heavier atoms, r²SCAN passed a check against 45 measured lines in semiconductors, with none in an oxide. It found no mode for one. Its harmonic values of the rest were 2.0% off on average and 9% at worst, and its changes between defects in one host were 8% off, with the right sign in 269 of the 270 that were over 3%. HSE06 was about 2% off, and PBEsol and RPBE 3 to 4% too low. Over both H and heavier atoms, 45 isotope shifts were 4.6% off. Most of the measured lines were read in abstracts, reviews and tables, and no mode in a gap of the host's bands was among them.", "known_error": "In 95 defects in oxides, nitrides and other crystals with wide gaps, a cell of about twice this size changed local modes by 0.5% on average and 2.6% at most, but for one that relaxed otherwise. A 2×2×2 k-mesh changed those of about 120 defects by 0.2% on average and 3% at most. Harder PAW files at 950 eV changed 115 defects' modes by 0.5% on average and 7% at most. Moving every atom changed three defects' by at most 0.2%. A mode near a band's edge can count as local in one cell and not in another, and one can be missed if it's weakly localised, above all in a gap, or if it lies mostly on a displaced neighbour. Under 1,000 cm⁻¹ HSE06's values, which come from its forces, are now and then rough. ", "definitions": "A local mode here lies outside the perfect crystal's phonon bands (over 1% above their top, or in a gap and 2.5% clear of them), and has at least 30% of its kinetic energy on the light atoms and their neighbours. The defect's other atoms may have modes of their own, which are given apart, and only where they were calculated and lie over 2% above the bands. The point group is that of the atoms within about 3 Å of the defect, to 0.05 Å. Modes that it makes degenerate are given as one, at their mean, since the cell's shape and its k-points can split them, and can lower the point group too. Wavenumbers are harmonic unless they're called anharmonic, and are for each element's commonest isotope. Whether a mode shows in infrared absorption or Raman scattering isn't calculated. A light atom's force constants and own wavenumbers are with every other atom held, along its three principal axes, and aren't lines of a spectrum. Its quartiles are those of the wavenumbers among which its kinetic energy along that axis is shared once all atoms move. Inside the host's bands these are rough, since they rest mostly on the perfect crystal's force constants, and are no sharp lines. A small v is a vacancy.", "notes": ["In the search another spin lay within about 0.1 eV, so its spin is undecided.", "In the run with a net spin of 0 μB the energy stopped changing before the density was self-consistent, so that energy is rough."], "structure_in_r²SCAN": {"shape": "One V lies 0.84 Å from a 4-fold site of Si, with 5 C at 1.74 to 2.25 Å and 3 Si at 2.58 Å. One C lies 0.90 Å from a 4-fold site of Si, with 1 C at 1.32 Å and 1 V at 1.74 Å. Those two atoms are 1.74 Å apart.", "point_group": "C3v", "atoms_Å": {"C#1": "0.000 0.000 0.000", "C#2": "0.001 -0.002 1.323", "V#3": "-0.002 0.005 -1.740"}, "largest_force_left_eV/Å": 0.006}, "electrons_in_r²SCAN": {"net_spin_μB": 2, "moments_in_the_atoms'_spheres_μB": {"C#1": 0.25, "C#2": 0.05, "V#3": 0.76}, "least_gap_within_one_spin_at_the_k_point_eV": 1.65, "energies_of_other_net_spins_above_it_unrelaxed_eV": {"0 μB, with every electron paired (opposed spins weren't tried, and may lie lower)": 0.51, "4 μB": 2.46}}, "top_of_the_host's_phonon_bands_in_r²SCAN": "956 cm⁻¹, from the force constants of a perfect cell of 160 sites. Those lack the long-range field of the longest longitudinal optical waves, which may lie higher, or in a gap. Without that field a gap among the optical bands can also close, and a mode in it then isn't listed.", "local_modes": [{"r²SCAN_wavenumber_cm⁻¹": 1613, "degeneracy": 1, "lies": "69% above the host's phonon bands", "motion": "It mainly stretches C#2–C#1.", "shares_of_its_kinetic_energy": {"C#1": 0.6, "C#2": 0.39}, "moves_for_a_longest_of_1": {"C#1": "0.00 0.00 -1.00", "C#2": "0.00 0.00 0.80", "V#3": "0.00 0.00 0.06"}, "changes_of_bonds_with_those_moves": {"C#1–C#2": 1.8, "C#1–V#3": -1.06}, "direction_of_C#1's_move": "0° from the c axis", "isotopes_in_r²SCAN": [{"change": "¹³C in place of ¹²C at C#1", "wavenumber_cm⁻¹": 1576, "shift_cm⁻¹": -37.2}, {"change": "¹³C in place of ¹²C at C#2", "wavenumber_cm⁻¹": 1589, "shift_cm⁻¹": -23.9}], "by_method_cm⁻¹": {"r²SCAN": 1613, "HSE06": 1627, "PBEsol": 1580, "RPBE": 1581}, "methods'_range_as_%_of_their_mean": 3.0}], "light_atoms_in_r²SCAN": [{"atom": "C#1", "neighbours_Å": {"C#2": 1.323, "V#3": 1.74}, "angle_between_them_°": 180, "principal_axes": [{"axis": "0.00 0.00 1.00", "force_constant_eV/Å²": 75.6, "own_wavenumber_cm⁻¹": 1309, "quartiles_cm⁻¹": [780, 1610, 1610]}, {"axis": "0.80 0.60 0.00", "force_constant_eV/Å²": 8.12, "own_wavenumber_cm⁻¹": 429, "quartiles_cm⁻¹": [400, 440, 460]}, {"axis": "-0.60 0.80 0.00", "force_constant_eV/Å²": 8.06, "own_wavenumber_cm⁻¹": 427, "quartiles_cm⁻¹": [400, 430, 460]}]}], "bonds_by_method_Å": {"C#1–C#2": {"r²SCAN": 1.323, "HSE06": 1.317, "PBEsol": 1.335, "RPBE": 1.335}}, "host_crystal": {"primitive_cell_Å": ["3.0779 0.0000 0.0000", "-1.5390 2.6655 0.0000", "0.0000 0.0000 10.0772"], "supercell_matrices": {"96 sites": [[4, 2, 0], [-2, 2, 0], [1, 2, 1]]}}, "run_times": ["r²SCAN relaxation, force constants and local modes, in VASP, in the small cell (97 atoms): 1,993 s on 16 vCPUs (AMD EPYC).", "HSE06 relaxation and displacements, in VASP, in the small cell (97 atoms): 7,089 s on 32 vCPUs (AMD EPYC).", "PBEsol relaxation and displacements, in VASP, in the small cell (97 atoms): 549 s on 16 vCPUs (AMD EPYC).", "RPBE relaxation and displacements, in VASP, in the small cell (97 atoms): 446 s on 16 vCPUs (Intel Xeon).", "r²SCAN single point at another spin, in VASP, in the small cell, 2 runs (97 atoms): 125 to 240 s each on 16 vCPUs (AMD EPYC)."]}